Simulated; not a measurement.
{"series": "Adsorption of the dimethylaminosilanes on amorphous Al₂O₃ with 7.2 OH per nm²", "what_changes": "the number of amino groups", "about": "These values are gathered from the members' own records, and the series may have further members that aren't given here. A pair of members is compared in the methods that have both. The methods disagree on it if two put it in opposite orders, each by more than any stated margin, and it's otherwise too close to tell if one is within that margin. Signs are counted likewise. A percentage is null where the mean size is within the margin. Agreement between methods doesn't show that they're right.", "quantities": [{"quantity": "adsorption energy, in eV", "methods_and_checks": ["Plane-wave PAW DFT, with one adsorbate in a periodic slab's cell. A learned potential proposed the poses, r²SCAN+rVV10 relaxed the best, and the other functionals took its lowest structure, which they relaxed again on metals and left as it was elsewhere, so another form may be lower in them. Each value is for the lowest structure found in which the adsorbate stays whole, counted from the clean slab and the free adsorbate, and is negative for binding. A member that reacted in every start, or in effect in its lowest structure, is missing. Reactions weren't searched for and no barrier was calculated, so a member with no remark on a lower product may be only metastable too. Members can also differ in their cell, as each one's coverage shows, and unlike surfaces in their slab's thickness and in how fully they're ended."], "members": [{"member": "SiH4", "note": "0.9 per nm²; no bond to the surface, with 1 O–H bond of the slab opened; counted from a metastable form of the clean slab; its class is unchecked against measurements", "r²SCAN+rVV10": -0.46, "rev-vdW-DF2": -0.36, "RPBE-D3": -0.39, "HSE06-D3": -0.53, "ωB97M-V": -0.51}, {"member": "SiH2(NMe2)2", "note": "0.9 per nm²; N bonded to the surface's Al at 2.08 Å; counted from a metastable form of the clean slab; its class is unchecked against measurements", "r²SCAN+rVV10": -1.37, "rev-vdW-DF2": -1.24, "RPBE-D3": -1.3, "HSE06-D3": -1.4, "ωB97M-V": -1.51}, {"member": "SiH(NMe2)3", "note": "0.9 per nm²; N bonded to the surface's Al at 2.14 Å, hydrogen-bonded; counted from a metastable form of the clean slab; its class is unchecked against measurements", "r²SCAN+rVV10": -1.39, "rev-vdW-DF2": -1.26, "RPBE-D3": -1.39, "HSE06-D3": -1.42, "ωB97M-V": -1.53}], "agreement": {"margin": 0.05, "all methods": {"on_each_member's_sign": {"agree": 3, "disagree": 0}, "on_each_pair's_order": {"agree": 2, "disagree": 0, "too_close_to_tell": 1}}, "rev-vdW-DF2 against r²SCAN+rVV10": {"on_each_member's_sign": {"agree": 3, "disagree": 0}, "on_each_pair's_order": {"agree": 2, "disagree": 0, "too_close_to_tell": 1}, "mean_difference": 0.12, "mean_absolute_difference_as_percent_of_the_mean_size": 11.2, "mean_absolute_difference_in_changes_between_members_as_percent_of_their_mean_size": 3.2}, "RPBE-D3 against r²SCAN+rVV10": {"on_each_member's_sign": {"agree": 3, "disagree": 0}, "on_each_pair's_order": {"agree": 2, "disagree": 0, "too_close_to_tell": 1}, "mean_difference": 0.0467, "mean_absolute_difference_as_percent_of_the_mean_size": 4.3, "mean_absolute_difference_in_changes_between_members_as_percent_of_their_mean_size": 7.5}, "HSE06-D3 against r²SCAN+rVV10": {"on_each_member's_sign": {"agree": 3, "disagree": 0}, "on_each_pair's_order": {"agree": 2, "disagree": 0, "too_close_to_tell": 1}, "mean_difference": -0.0433, "mean_absolute_difference_as_percent_of_the_mean_size": 4.0, "mean_absolute_difference_in_changes_between_members_as_percent_of_their_mean_size": 4.3}, "ωB97M-V against r²SCAN+rVV10": {"on_each_member's_sign": {"agree": 3, "disagree": 0}, "on_each_pair's_order": {"agree": 2, "disagree": 0, "too_close_to_tell": 1}, "mean_difference": -0.11, "mean_absolute_difference_as_percent_of_the_mean_size": 10.2, "mean_absolute_difference_in_changes_between_members_as_percent_of_their_mean_size": 9.7}}}]}